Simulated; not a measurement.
{"property": "local vibrational modes of a defect", "host": "SiGe, ordered as zinc blende (the real alloy is random)", "formula": "SiGe", "defect": "an interstitial H", "symbol": "H_i", "charge": "+1", "space_group_of_the_host": "F-43m", "series": ["Local modes of an interstitial atom in SiGe, ordered as zinc blende (the real alloy is random)", "Local modes of H_i in SiGe, ordered as zinc blende (the real alloy is random), by charge", "Local modes of H_i(+1) across hosts"], "method": "Every value is calculated by DFT, and not measured, in the plane-wave PAW program VASP 6.6.1, and is in the meta-GGA r²SCAN unless it's under another method's name. The cell has 64 sites, on the lattice of r²SCAN in our DFT code, with a shifted 2×2×2 k-mesh, a cutoff of 500 eV and the PAW files Ge_d, H_GW and Si. Its charge has a uniform background, and its forces no correction for that. Each run began with a rough one in PBEsol, from neutral atoms, whose mismatch in charge can set off a BRMIX warning there. The form and spin that it starts from were the lowest at this charge in HSE06, in a search of many sites, shapes and spins in our DFT code, on an earlier build, in which this charge is stable for some Fermi levels. That leaves out states whose carrier spreads into the host's bands. Such a search misses a lower form in about 4% of cases. r²SCAN relaxed that start, and moved the light atom (H#1) by ±0.02 Å along three axes. The other force constants began as the perfect supercell's in r²SCAN, with guessed springs for new bonds. Those that a local mode needs were then calculated, by further moves along it, until at least 95% of it lay along calculated moves. That analysis is by our own code. To compare methods, r²SCAN, the screened hybrid HSE06 and the GGAs PBEsol and RPBE were each set to relax the defect in a cell of 64 sites with one k-point, and to move it there along the highest of those modes, up to three (only the highest of a degenerate set), allowing for a small change in their shape. All keep that one lattice. Each method's own would change its values. A stretch's anharmonic levels solve Schrödinger's equation on r²SCAN's curve along that mode alone. That leaves out its coupling to bends, rotation and the neighbours' own motion, which matters most for H between two atoms or in a strong hydrogen bond. There is no dispersion term, spin–orbit coupling, temperature or zero-point expansion of the lattice.", "lab_check": "For modes of H, r²SCAN passed a check against 43 measured lines, mostly stretches, in Si, Ge, III–V and II–VI compounds and oxides. Taking the anharmonic fundamental where one is given, it was 3.3% off on average and 12% at worst, and its changes between defects in one host were 15% off, with the right sign in all 61 that were over 3%. Ten of those stretches have only a harmonic value, which was 5% too high on average. With the same anharmonic shifts, HSE06 was about 4% off (mostly too high), PBEsol 6% (mostly too low) and RPBE 3%. Over both H and heavier atoms, 45 isotope shifts were 4.6% off. Most of the measured lines were read in abstracts, reviews and tables, and no mode in a gap of the host's bands was among them.", "known_error": "No larger cell was tried in this host. In silicon, a cell of this size with this k-mesh mostly gave wavenumbers up to 3% lower than one of 216 sites, and another structure for H beside Pt or Ag. Harder PAW files at 950 eV changed 115 defects' modes by 0.5% on average and 7% at most. Moving every atom changed three defects' by at most 0.2%. A mode near a band's edge can count as local in one cell and not in another, and one can be missed if it's weakly localised, above all in a gap, or if it lies mostly on a displaced neighbour. Under 1,000 cm⁻¹ HSE06's values, which come from its forces, are now and then rough. ", "definitions": "A local mode here lies outside the perfect crystal's phonon bands (over 1% above their top, or in a gap and 2.5% clear of them), and has at least 30% of its kinetic energy on the light atoms and their neighbours. The defect's other atoms may have modes of their own, which are given apart, and only where they were calculated and lie over 2% above the bands. The point group is that of the atoms within about 3 Å of the defect, to 0.05 Å. Modes that it makes degenerate are given as one, at their mean, since the cell's shape and its k-points can split them, and can lower the point group too. Wavenumbers are harmonic unless they're called anharmonic, and are for each element's commonest isotope. Whether a mode shows in infrared absorption or Raman scattering isn't calculated. A light atom's force constants and own wavenumbers are with every other atom held, along its three principal axes, and aren't lines of a spectrum. Its quartiles are those of the wavenumbers among which its kinetic energy along that axis is shared once all atoms move. Inside the host's bands these are rough, since they rest mostly on the perfect crystal's force constants, and are no sharp lines. A small v is a vacancy.", "notes": ["The perfect host's force constants were calculated with the PAW file Ge_d_GW in place of Ge_d.", "HSE06 has no value for a mode that may mix strongly with others in that method, or that it found unstable.", "PBEsol has no value for a mode that may mix strongly with others in that method, or that it found unstable.", "RPBE has no value for a mode that may mix strongly with others in that method, or that it found unstable."], "structure_in_r²SCAN": {"shape": "One H lies between the sites, with 1 Si at 1.56 Å and 1 Ge at 1.67 Å. Of the host's other atoms, these have drawn apart: Ge–Si from 2.40 to 3.23 Å.", "point_group": "C3v", "atoms_Å": {"H#1": "0.000 0.000 0.000", "Si#2": "0.895 -0.892 -0.916", "Ge#3": "-0.971 0.975 0.949", "Si#4": "-2.162 -0.702 2.140", "Si#5": "0.707 2.166 2.140", "Si#6": "-2.160 2.164 -0.731"}, "largest_force_left_eV/Å": 0.006}, "electrons_in_r²SCAN": {"net_spin_μB": 0, "least_gap_within_one_spin_at_the_k_point_eV": 1.08, "energies_of_other_net_spins_above_it_unrelaxed_with_64_sites_and_one_k_point_eV": {"2 μB": 1.03}}, "top_of_the_host's_phonon_bands_in_r²SCAN": "416 cm⁻¹, from the force constants of a perfect cell of 216 sites.", "local_modes": [{"r²SCAN_wavenumber_cm⁻¹": 2060, "degeneracy": 1, "lies": "395% above the host's phonon bands", "motion": "H#1 moves to and fro between Si#2 and Ge#3, lengthening one distance as it shortens the other: an asymmetric stretch.", "shares_of_its_kinetic_energy": {"H#1": 0.99}, "moves_for_a_longest_of_1": {"H#1": "-0.58 0.58 0.58"}, "changes_of_bonds_with_those_moves": {"H#1–Si#2": 1.02, "H#1–Ge#3": -1.0}, "direction_of_H#1's_move": "0° from a ⟨111⟩ direction", "isotopes_in_r²SCAN": [{"change": "D in place of H at H#1", "wavenumber_cm⁻¹": 1465, "shift_cm⁻¹": -594.9, "ratio_of_H's_to_D's": 1.406}], "anharmonic_in_r²SCAN": {"fundamental_cm⁻¹": "not given, as the stretch pulls on the neighbours too hard for one coordinate to describe it, which makes its harmonic value rough too", "change_in_Si#2–H#1_in_Å_and_energy_in_eV": ["-0.329 1.164", "-0.164 0.235", "0.000 0.000", "0.164 0.204", "0.329 0.908"]}, "by_method_with_64_sites_and_one_k_point_cm⁻¹": {"r²SCAN": 2046, "HSE06": 2053, "PBEsol": 1945, "RPBE": 1990}, "methods'_range_as_%_of_their_mean": 5.4}, {"r²SCAN_wavenumber_cm⁻¹": 330, "degeneracy": 1, "lies": "in the gap between the host's phonon bands, from 244 to 345 cm⁻¹", "motion": "It's mostly a motion of other atoms, with under a tenth of its kinetic energy on H#1.", "shares_of_its_kinetic_energy": {"Si#2": 0.66, "Ge#3": 0.09, "H#1": 0.04, "Si#4": 0.02}, "moves_for_a_longest_of_1": {"H#1": "0.43 -0.71 0.56", "Si#2": "0.45 -0.45 -0.41", "Ge#3": "-0.10 0.11 0.08", "Si#4": "-0.11 0.00 0.09", "Si#5": "0.01 0.08 0.07", "Si#6": "0.03 -0.03 -0.08"}, "changes_of_bonds_with_those_moves": {"H#1–Si#2": 0.43, "H#1–Ge#3": 0.52}, "isotopes_in_r²SCAN": [{"change": "D in place of H at H#1", "wavenumber_cm⁻¹": 328, "shift_cm⁻¹": -2.4, "ratio_of_H's_to_D's": 1.007}, {"change": "³⁰Si in place of ²⁸Si at Si#2", "wavenumber_cm⁻¹": 323, "shift_cm⁻¹": -7.3}], "note": "In a cell of 64 sites with one k-point it changed its shape, or by over 6%, so its value is less sure, and the methods aren't compared on it."}, {"r²SCAN_wavenumber_cm⁻¹": 303, "degeneracy": 2, "split_in_this_cell_into_cm⁻¹": [305, 301], "lies": "in the gap between the host's phonon bands, from 244 to 345 cm⁻¹", "motion": "H#1 moves across its bonds to Si#2 and Ge#3: a bend, or wag.", "shares_of_its_kinetic_energy": {"H#1": 0.63, "Si#5": 0.04, "Si#4": 0.04, "Si#6": 0.04, "Si#2": 0.04}, "isotopes_in_r²SCAN": [{"change": "D in place of H at H#1", "no_value": "It then mixes with other modes, or no longer counts as local."}], "by_method_with_64_sites_and_one_k_point_cm⁻¹": {"r²SCAN": 319, "HSE06": 294, "PBEsol": 273, "RPBE": 294}, "methods'_range_as_%_of_their_mean": 15.6}], "light_atoms_in_r²SCAN": [{"atom": "H#1", "neighbours_Å": {"Si#2": 1.561, "Ge#3": 1.671}, "angle_between_them_°": 179, "principal_axes": [{"axis": "-0.58 0.58 0.58", "force_constant_eV/Å²": 15.6, "own_wavenumber_cm⁻¹": 2049, "quartiles_cm⁻¹": [2060, 2060, 2060]}, {"axis": "0.59 0.78 -0.19", "force_constant_eV/Å²": 0.38, "own_wavenumber_cm⁻¹": 321, "quartiles_cm⁻¹": [310, 310, 350]}, {"axis": "0.56 -0.24 0.79", "force_constant_eV/Å²": 0.37, "own_wavenumber_cm⁻¹": 317, "quartiles_cm⁻¹": [300, 300, 360]}], "harmonic_zero_point_energy_saved_by_D_meV": 48}], "bonds_by_method_with_64_sites_and_one_k_point_Å": {"H#1–Si#2": {"r²SCAN": 1.557, "HSE06": 1.556, "PBEsol": 1.576, "RPBE": 1.56}}, "host_crystal": {"primitive_cell_Å": ["2.7734 -2.7734 0.0000", "-2.7734 0.0000 -2.7734", "2.7734 2.7734 0.0000"], "supercell_matrices": {"64 sites": [[2, 4, 2], [2, 0, 2], [2, 0, -2]]}}, "run_times": ["r²SCAN relaxation, force constants and local modes, in VASP, in the small cell, on a 2×2×2 k-mesh (65 atoms): 2,785 s on 32 vCPUs (AMD EPYC).", "r²SCAN relaxation and displacements, in VASP, in the small cell (65 atoms): 808 s on 16 vCPUs (AMD EPYC).", "HSE06 relaxation and displacements, in VASP, in the small cell (65 atoms): 1,449 s on 32 vCPUs (AMD EPYC).", "PBEsol relaxation and displacements, in VASP, in the small cell (65 atoms): 333 s on 16 vCPUs (AMD EPYC).", "RPBE relaxation and displacements, in VASP, in the small cell (65 atoms): 376 s on 16 vCPUs (AMD EPYC).", "r²SCAN single point at another spin, in VASP, in the small cell (65 atoms): 155 s on 16 vCPUs (AMD EPYC)."]}